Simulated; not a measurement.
{"formula": "Lu6Si4O17", "space_group": "P2/c", "property": "dielectric response", "method": {"name": "r²SCAN perturbation theory, at 0 K", "program": "dft", "known_error": "In our tests against measurements, in r²SCAN, electronic permittivities of main-group and closed-shell compounds were typically 4% too high (65 crystals), and static ones under 20 were 4% off (85, mostly measured at room temperature)."}, "notes": ["The indices and the reflectance, at normal incidence, hold well below the gap and above the vibrations, and the polarisability is by Clausius and Mossotti's relation. A single permittivity is a mean over directions, and the single index and the reflectance follow from the mean electronic permittivity. The principal indices are listed lowest first, and the birefringence is their spread.", "Tensors have x along a and y in the plane of a and b, and a Born tensor is that of the atom at its site's listed position, with a row for each direction of the field. An element's sites are numbered in the structure's order.", "The listed frequencies are harmonic, at Γ and transverse, with each degenerate set given once. Stability away from Γ wasn't calculated.", "The remaining notes are on the crystal's structure and ground state.", "The gap in r²SCAN is typically 20 to 30% too narrow, by our tests."], "structure": {"cell": {"a": 10.612, "b": 6.734, "c": 10.361, "beta": 112.04}, "sites": [["Lu", "4g", 0.0745, 0.1557, 0.4277], ["Lu", "4g", 0.3264, 0.4013, 0.6989], ["Lu", "4g", 0.4531, 0.2526, 0.0339], ["Si", "4g", 0.1139, 0.3664, 0.8952], ["Si", "4g", 0.2773, 0.0793, 0.2356], ["O", "2e", 0, 0.5466, 0.25], ["O", "4g", 0.0565, 0.1696, 0.9455], ["O", "4g", 0.1335, 0.1427, 0.2477], ["O", "4g", 0.1432, 0.4524, 0.5066], ["O", "4g", 0.2531, 0.3296, 0.8692], ["O", "4g", 0.2565, 0.0983, 0.6227], ["O", "4g", 0.3478, 0.2709, 0.1909], ["O", "4g", 0.3902, 0.0186, 0.3875], ["O", "4g", 0.4813, 0.4162, 0.61]], "relaxed_in": "r²SCAN", "starting_structure": "a guess, made by putting other elements into another crystal's structure, and relaxing or resizing it with learned potentials"}, "values": {"static_permittivity": 9.74, "electronic_permittivity": 3.25, "ionic_permittivity": 6.48, "refractive_index": 1.8, "principal_refractive_indices": [1.79, 1.801, 1.82], "birefringence": 0.029, "reflectance_below_the_gap": 0.082, "electronic_polarisability_Å3_per_formula_unit": 35.1, "static_permittivity_tensor": [[8.94, 0, 0.62], [0, 9.39, 0], [0.62, 0, 10.9]], "electronic_permittivity_tensor": [[3.21, 0, -0.01], [0, 3.24, 0], [-0.01, 0, 3.31]], "born_charges_e": [{"site": "Lu1", "mean": 3.72, "tensor": [[3.54, 0.2, -0.03], [0.12, 3.69, 0.15], [0.05, 0.1, 3.94]]}, {"site": "Lu2", "mean": 3.62, "tensor": [[3.65, 0.54, -0.01], [0.52, 3.5, 0], [0.07, -0.07, 3.69]]}, {"site": "Lu3", "mean": 3.6, "tensor": [[3.22, -0.12, -0.11], [-0.15, 3.74, -0.05], [-0.12, -0.05, 3.83]]}, {"site": "Si1", "mean": 3.48, "tensor": [[3.66, 0.15, 0.12], [0.17, 3.43, 0.16], [0.03, -0.15, 3.34]]}, {"site": "Si2", "mean": 3.32, "tensor": [[3.43, 0.15, 0.15], [0.19, 3.32, 0.04], [0.03, -0.03, 3.22]]}, {"site": "O1", "mean": -1.97, "tensor": [[-1.62, 0, -0.81], [0, -1.55, 0], [-0.68, 0, -2.73]]}, {"site": "O2", "mean": -2.1, "tensor": [[-2.08, -0.35, 0.44], [-0.37, -2.63, 0.19], [0.46, 0.3, -1.6]]}, {"site": "O3", "mean": -2.08, "tensor": [[-2.78, 0.27, 0.18], [0.26, -1.27, -0.05], [0.1, -0.01, -2.18]]}, {"site": "O4", "mean": -2.07, "tensor": [[-1.56, -0.19, -0.41], [-0.17, -2.51, 0.26], [-0.39, 0.29, -2.13]]}, {"site": "O5", "mean": -2.06, "tensor": [[-2.82, 0.07, 0.21], [0.19, -1.37, 0.14], [0.17, 0.19, -1.99]]}, {"site": "O6", "mean": -2.05, "tensor": [[-1.48, -0.19, -0.37], [-0.17, -2.46, 0.29], [-0.31, 0.33, -2.21]]}, {"site": "O7", "mean": -2.1, "tensor": [[-1.92, -0.37, 0.3], [-0.42, -2.51, 0.2], [0.35, 0.21, -1.87]]}, {"site": "O8", "mean": -2.01, "tensor": [[-1.58, -0.29, -0.5], [-0.27, -2.2, 0.34], [-0.54, 0.26, -2.25]]}, {"site": "O9", "mean": -2.28, "tensor": [[-2.46, 0.25, 0.43], [0.23, -1.96, -0.03], [0.44, -0.01, -2.43]]}], "infrared_active_frequencies_cm-1": [54, 70, 80, 86, 87, 94, 98, 109, 115, 119, 132, 137, 147, 155, 159, 173, 182, 183, 184, 194, 212, 219, 222, 231, 232, 239, 249, 251, 261, 264, 287, 303, 309, 322, 331, 342, 345, 349, 363, 363, 398, 408, 419, 421, 423, 435, 449, 461, 470, 500, 502, 511, 522, 528, 533, 539, 550, 553, 562, 581, 587, 598, 702, 863, 870, 872, 873, 888, 898, 907, 909, 914, 937, 945, 956, 957, 980, 1030], "permittivity_that_each_adds": [0.02, 0.0, 0.07, 0.03, 0.01, 0.09, 0.04, 0.01, 0.02, 0.04, 0.09, 0.08, 0.02, 0.08, 0.36, 0.01, 0.08, 0.44, 0.29, 0.19, 0.17, 0.08, 0.33, 0.17, 0.37, 0.03, 0.32, 0.39, 0.04, 0.1, 0.0, 0.32, 0.04, 0.08, 0.07, 0.17, 0.12, 0.12, 0.04, 0.03, 0.16, 0.0, 0.02, 0.0, 0.01, 0.03, 0.0, 0.03, 0.0, 0.11, 0.0, 0.21, 0.02, 0.02, 0.05, 0.04, 0.0, 0.06, 0.01, 0.03, 0.1, 0.01, 0.03, 0.01, 0.05, 0.01, 0.05, 0.04, 0.1, 0.05, 0.06, 0.11, 0.01, 0.0, 0.09, 0.0, 0.0, 0.03], "other_optical_frequencies_cm-1": [64, 69, 76, 76, 85, 87, 96, 109, 111, 124, 126, 130, 137, 140, 149, 149, 154, 165, 176, 177, 184, 190, 193, 205, 217, 219, 230, 238, 240, 264, 264, 267, 283, 307, 319, 333, 343, 346, 356, 361, 362, 364, 375, 396, 402, 404, 414, 427, 445, 452, 455, 472, 482, 510, 517, 532, 534, 535, 546, 555, 555, 557, 575, 596, 617, 691, 869, 875, 878, 890, 895, 906, 908, 930, 935, 941, 946, 967, 984, 1019, 1042], "highest_polar_longitudinal_frequency_cm-1": 1063}, "ground_state": {"method": "r²SCAN", "program": "dft", "energy_above_hull_meV_per_atom": 2, "magnetic_order": "none"}, "notes_on_the_results": {"notes": ["Of the 6.48 that the ions add to the mean permittivity, 0.44 comes from the vibration at 183 cm⁻¹ (kinetic energy 68% O, 21% Lu and 11% Si). The lowest vibration that adds 0.1 or more is at 159 cm⁻¹ (76% O and 15% Lu), and adds 0.36. The polar vibrations' mean frequency, weighted by what each adds and taken over inverse squares, is 220 cm⁻¹. That leaves out those under 86 cm⁻¹, which together add only 0.10.", "The lowest optical vibration's kinetic energy is 81% Lu and 14% O, and the highest one's 80% O and 20% Si.", "The structure's symmetry forbids piezoelectricity."]}, "run_times": {"this_property": ["r²SCAN DFPT Γ-point phonons, permittivity and Born charges with their ground state (54 atoms, 18 k-points, further k-points of its own for the field's response): 4.0 min on 16 vCPUs (AMD EPYC)."]}}